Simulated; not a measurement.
{"formula": "Ba2Al2Bi3", "space_group": "C2/m", "property": "plasma frequency and Fermi velocity", "method": {"name": "r²SCAN+rVV10", "program": "The DFT code and BoltzTraP2 26.3.1", "known_error": "In our tests on 28 metals, its plasma frequencies missed the measured ones by 13% in the median and were mostly too high, most of all in the magnets Fe and FeSn, at 1.7 and 2.6 times the measured."}, "notes": ["BoltzTraP2 interpolated the bands from 352 irreducible k-points. The sums over the Fermi surface are at 300 K, without spin–orbit coupling. The plasma frequency is Drude's, unscreened. All electrons are taken to have one mean free path λ, which isn't calculated. Correlations that make electrons heavier are left out."], "caution": "Some of these results are doubtful; see the notes after them.", "structure": {"cell": {"a": 17.49, "b": 4.709, "c": 15.136, "beta": 128.29}, "sites": [["Ba", "4i", 0.1059, 0, 0.3506], ["Ba", "4i", 0.1368, 0, 0.0403], ["Al", "4i", 0.2394, 0, 0.6978], ["Al", "4i", 0.4293, 0, 0.3324], ["Bi", "4i", 0.1543, 0, 0.8078], ["Bi", "4i", 0.3509, 0, 0.4457], ["Bi", "4i", 0.4374, 0, 0.8446]], "relaxed_in": "r²SCAN+rVV10", "starting_structure": "a guess, made by putting other elements into a known structure and scaling its cell"}, "values": {"plasma_frequency_eV": 1.48, "rms_fermi_velocity_1e5_m_per_s": 3.61, "resistivity_times_mean_free_path_1e-16_ohm_m2": 93.2, "lowest_plasma_frequency_eV": 0.74, "highest_plasma_frequency_eV": 2.19, "resistivity_times_mean_free_path_along_best_axis_1e-16_ohm_m2": 49.7, "resistivity_times_mean_free_path_along_worst_axis_1e-16_ohm_m2": 276}, "ground_state": {"method": "r²SCAN+rVV10", "program": "dft", "energy_above_hull_meV_per_atom": 89, "magnetic_order": "none"}, "notes_on_the_results": {"notes": ["The plasma frequency is 2.19 eV along b, 1.09 at 7° from [101] and 0.74 at 4° from [10−1], with a root mean square of 1.48. On their own k-mesh, these sums have 0.22 states per eV and atom at the Fermi level.", "The resistivity times λ is 49.7 × 10⁻¹⁶ Ω m² along b, 119 at 6° from [101] and 276 at 4° from [10−1], with a harmonic mean of 93.2.", "In this method it has few carriers, whose number rests on a slight overlap of the bands, so these figures are only rough."]}, "run_times": {"this_property": ["r²SCAN+rVV10 single point with band energies, 5 runs (14 atoms, 108 k-points): from 15 s (bands at 51 k-points) to 47 s (bands at 320 k-points) on 16 vCPUs (AMD EPYC), summing to 2.6 min.", "BoltzTraP2, band interpolation and Boltzmann transport, 3 runs (14 atoms, 4 bands): from 2 s (51 irreducible k-points) to 2 s (352 irreducible k-points) on 4 vCPUs (AMD EPYC), summing to 6 s.", "Together these used 43 vCPU-minutes."]}}